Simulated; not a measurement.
{"material": "Fm-3m Cu(111) on R3m MoS₂(0001)", "family": "metals on semiconductors and insulators", "design": {"substrate": "MoS2 R3m", "film": "Cu", "fit": 1}, "method": "One abrupt interface between two stoichiometric slabs in vacuum, at 0 K, with the film strained to the substrate. Indices are on the axes of each space group's standard setting. Each crystal was relaxed beforehand in r²SCAN+rVV10 in VASP. The learned potential PET-MAD ranked its faces and endings, and with D3 chose the arrangement, and but for magnetic metals and some other magnets set the film's thinning and inner displacements and each slab's far face, which DFT holds as they are. r²SCAN+rVV10 in our DFT code (PAW, 480 eV, dipole correction) relaxed up to 6 Å on each side of the interface, and the same atoms of each slab alone, for up to three pairs of endings. The values are those of the pair with the highest work of separation less the cost of its two cuts, which is the potential's less what the bare slabs gain in DFT. Band edges are those of the unstrained bulk crystals in HSE06, plus any spin–orbit shift from r²SCAN in VASP, lined up by the atoms' potentials in each slab's middle, and followed to the interface along any field there.", "check_against_measurements": {"summary": "The barriers were compared with published measurements on 249 pairs, whatever face was measured and with a pair's two barriers related by its measured gap, and were 0.45 eV off for electrons and 0.53 for holes (root mean square), with the largest misses on wide gaps. Their differences between two substrates under one metal beat predicting none, though for electrons only narrowly without the gaps of over 5 eV, but those between two metals on one substrate didn't: they were 0.44 eV off against 0.38, though 70% of those measured at 0.2 eV or more had the right sign. The works were compared with those of 62 pairs, mostly from liquid drops on ceramics or glass and then raised by 28% (the median by which the solid metals' calculated surface energies exceed their liquids' measured surface tensions), and were 0.76 J/m² too high on average, most of all on nitrides, SiC and diamond, and their differences were worse than predicting none (1.04 against 0.54 J/m²). The dipole is unchecked. Where two metals' barriers were calculated to differ by 0.65 eV or more, the measured difference was typically a third of that, so a ranking of metals is the calculation's, and may not hold in real contacts. The 25 electron barriers that were calculated at 0.6 eV or less, with 1.5 eV or more for holes, were 0.5 eV too low on average. About a fifth of the library was added after this comparison: most of its magnets, ordered alloys and semimetals, every crystal of over 24 atoms, and those with Pr, Nd or a noble gas. Eleven electron barriers with those metals, seven of them Cr's, were then 0.77 eV off, or 0.43 without Cr on BN, which was 2.2 eV too low. Three more were stopped unfinished.", "properties": {"electron barrier": {"bar": "missed, with an error in a change of substrate of 0.63 eV, against a bar of 0.40 and 1.31 for predicting no change", "least_change_taken_as_resolved": "0.65 eV"}, "hole barrier": {"bar": "missed, with an error in a change of substrate of 0.80 eV, against a bar of 0.40 and 1.71 for predicting no change", "least_change_taken_as_resolved": "0.8 eV"}}, "failed": {"a barrier's change between two metals on one substrate": "an error of 0.44 eV, against a bar of 0.40 and 0.38 for predicting no change", "work of separation": "an error in a change of 1.04 J/m², against a bar of 0.45 and 0.54 for predicting no change"}}, "warnings": ["Nothing tests how far the two crystals would react in time, or whether this interface could be grown. Other faces, endings or oxygen contents can give very different values."], "caution": "Some of these results are doubtful; see the notes after them.", "substrate": {"formula": "MoS2", "space_group": "R3m", "lattice_lengths_A": [3.178, 3.178, 18.608], "face": "(0001)", "cells_in_the_ending": 1, "outer_planes_before_relaxing": "S, Mo at 1.6 Å", "on_the_relaxed_bare_face": "each element's outermost atom lies at a depth of 0.0 Å for S and 1.6 Å for Mo", "hse06_gap_eV": 1.41, "r2scan_rvv10_gap_without_spin_orbit_coupling_eV": 1.02, "spin_orbit_coupling_included": true, "bare_ionisation_energy_eV": 5.74, "bare_electron_affinity_eV": 4.33}, "film": {"formula": "Cu", "space_group": "Fm-3m", "lattice_lengths_A": [3.569, 3.569, 3.569], "face": "(111)", "cells_in_the_ending": 1, "outer_planes_before_relaxing": "Cu, Cu at 2.1 Å", "note": "The lattice lengths are the unstrained crystal's, and the bare levels the strained film's.", "bare_work_function_eV": 5.15}, "fit": "7 cells of Cu(111) on 4 of MoS₂(0001), with [3-1-2] along [1-210], in 35.0 Å² and 90 atoms; the film is strained by −4.8% and −4.8% in the plane and +2.9% along its normal", "values": {"electron_barrier_eV": 0.42, "hole_barrier_eV": 0.99, "work_of_separation_J_per_m2": 0.85, "shortest_distance_across_A": 2.38, "interface_dipole_eV": 0.4}, "standard_errors": {}, "definitions": {"electron_barrier_eV": "The substrate's conduction edge less the Fermi level.", "hole_barrier_eV": "The Fermi level less the substrate's valence edge.", "work_of_separation_J_per_m2": "The energy to part the interface into two relaxed slabs, with the film still strained.", "shortest_distance_across_A": "The shortest distance between an atom of the substrate and one of the film.", "interface_dipole_eV": "How far joining raises the film's levels against the substrate's, from where a common vacuum level puts them."}, "search": ["the learned potential PET-MAD, with D3's dispersion, relaxed 32 placings, and has a work of separation of 1.12 J/m² for this one", "MoS₂ ends, before relaxing and in one cell of its face, in S, Mo at 1.6 Å"], "other_endings": [], "bonding": "shortest distance across 2.38 Å (Cu–S, the film's atom first); contacts within 1.17 times their covalent radii and 0.7 Å of both atoms' shortest: Cu–S 11.4 per nm² at 2.38–2.72 Å", "structure": {"cell_A": [[6.355, 0.0, 0.0], [-3.178, 5.504, 0.0], [0.0, 0.0, 48.0]], "symbols": "S Mo S S Mo S S Mo S S Mo S S Mo S S Mo S S Mo S S Mo S S Mo S S Mo S S Mo S S Mo S S Mo S S Mo S S Mo S S Mo S Cu Cu Cu Cu Cu Cu Cu Cu Cu Cu Cu Cu Cu Cu Cu Cu Cu Cu Cu Cu Cu Cu Cu Cu Cu Cu Cu Cu Cu Cu Cu Cu Cu Cu Cu Cu Cu Cu Cu Cu Cu Cu", "substrate_atoms": 48, "positions_from_the_learned_potential_A": [[1.59, 0.93, 6.86], [1.59, 2.76, 8.41], [1.59, 0.93, 9.97], [-0.0, 0.0, 13.0], [-0.0, 1.83, 14.56], [0.0, 0.0, 16.11], [-0.0, 1.83, 19.2], [1.59, 0.92, 20.76], [0.0, 1.83, 22.31], [1.59, 0.9, 25.3], [1.58, 2.72, 26.87], [1.59, 0.9, 28.49], [-0.0, 3.68, 6.86], [3.18, 0.01, 8.41], [-0.0, 3.68, 9.97], [4.77, 2.75, 13.0], [-1.59, 4.59, 14.56], [-1.59, 2.75, 16.11], [-1.59, 4.59, 19.2], [-0.0, 3.67, 20.76], [-1.59, 4.59, 22.31], [0.0, 3.66, 25.31], [-0.02, 5.5, 26.87], [-0.01, 3.67, 28.44], [4.76, 0.93, 6.86], [-1.59, 2.76, 8.41], [4.76, 0.93, 9.97], [3.18, 0.0, 13.0], [3.18, 1.83, 14.56], [3.18, 0.0, 16.11], [3.18, 1.83, 19.2], [4.77, 0.92, 20.76], [3.18, 1.83, 22.31], [4.78, 0.9, 25.32], [4.77, 2.74, 26.85], [4.79, 0.91, 28.42], [3.18, 3.68, 6.86], [-0.0, 0.01, 8.41], [3.18, 3.68, 9.97], [1.59, 2.75, 13.0], [1.59, 4.59, 14.56], [1.59, 2.75, 16.11], [1.59, 4.59, 19.2], [3.18, 3.67, 20.76], [1.59, 4.59, 22.31], [3.17, 3.65, 25.31], [-3.15, 5.49, 26.87], [3.18, 3.63, 28.43], [2.86, 4.3, 41.14], [-2.14, 4.04, 39.04], [-2.6, 5.35, 36.95], [2.85, 4.3, 34.84], [-2.14, 4.04, 32.75], [-2.6, 5.34, 30.7], [0.59, 3.51, 41.14], [1.95, 3.25, 39.04], [1.49, 4.57, 36.95], [0.58, 3.52, 34.85], [1.94, 3.25, 32.77], [1.47, 4.55, 30.7], [2.4, 1.94, 41.14], [3.76, 1.68, 39.04], [3.3, 3.0, 36.95], [2.4, 1.94, 34.86], [3.75, 1.69, 32.74], [3.3, 3.01, 30.65], [4.67, 2.73, 41.14], [-0.32, 2.46, 39.04], [-0.78, 3.78, 36.95], [4.66, 2.73, 34.85], [-0.34, 2.46, 32.75], [-0.77, 3.76, 30.66], [0.13, 1.15, 41.14], [1.49, 0.89, 39.04], [1.03, 2.21, 36.95], [0.12, 1.16, 34.86], [1.48, 0.89, 32.8], [1.03, 2.18, 30.72], [-1.23, 5.09, 41.14], [0.13, 4.82, 39.04], [2.85, 0.64, 36.95], [-1.24, 5.09, 34.86], [0.12, 4.83, 32.77], [2.82, 0.63, 30.71], [4.22, 0.37, 41.14], [5.58, 0.11, 39.04], [5.12, 1.42, 36.95], [4.21, 0.37, 34.85], [5.57, 0.11, 32.76], [5.09, 1.39, 30.65]], "relaxed_positions_A": [[1.59, 0.93, 6.86], [1.59, 2.76, 8.41], [1.59, 0.93, 9.97], [0.0, 0.0, 13.0], [0.0, 1.83, 14.56], [0.0, 0.0, 16.11], [0.0, 1.83, 19.2], [1.59, 0.92, 20.76], [0.0, 1.83, 22.31], [1.59, 0.91, 25.36], [1.57, 2.74, 26.91], [1.59, 0.91, 28.5], [-0.0, 3.68, 6.86], [3.18, 0.01, 8.41], [-0.0, 3.68, 9.97], [4.77, 2.75, 13.0], [-1.59, 4.59, 14.56], [-1.59, 2.75, 16.11], [-1.59, 4.59, 19.2], [0.0, 3.67, 20.76], [-1.59, 4.59, 22.31], [-0.0, 3.67, 25.35], [-0.0, 5.51, 26.91], [-0.03, 3.68, 28.48], [4.76, 0.93, 6.86], [-1.59, 2.76, 8.41], [4.76, 0.93, 9.97], [3.18, 0.0, 13.0], [3.18, 1.83, 14.56], [3.18, 0.0, 16.11], [3.18, 1.83, 19.2], [4.77, 0.92, 20.76], [3.18, 1.83, 22.31], [4.77, 0.91, 25.35], [4.76, 2.75, 26.89], [4.79, 0.93, 28.47], [3.18, 3.68, 6.86], [-0.0, 0.01, 8.41], [3.18, 3.68, 9.97], [1.59, 2.75, 13.0], [1.59, 4.59, 14.56], [1.59, 2.75, 16.11], [1.59, 4.59, 19.2], [3.18, 3.67, 20.76], [1.59, 4.59, 22.31], [3.16, 3.66, 25.35], [-3.17, 5.49, 26.91], [3.17, 3.63, 28.48], [2.84, 4.31, 41.41], [-2.15, 4.05, 39.31], [-2.61, 5.37, 37.21], [2.84, 4.3, 35.09], [-2.14, 4.03, 32.96], [-2.57, 5.36, 30.94], [0.57, 3.53, 41.41], [1.94, 3.26, 39.31], [1.48, 4.58, 37.21], [0.56, 3.51, 35.08], [1.95, 3.25, 32.99], [1.49, 4.57, 30.97], [2.39, 1.95, 41.41], [3.75, 1.69, 39.31], [3.29, 3.01, 37.21], [2.39, 1.94, 35.1], [3.76, 1.68, 32.94], [3.31, 3.03, 30.79], [4.66, 2.74, 41.41], [-0.33, 2.48, 39.31], [-0.79, 3.8, 37.21], [4.65, 2.73, 35.07], [-0.33, 2.46, 32.95], [-0.74, 3.78, 30.8], [0.12, 1.17, 41.41], [1.48, 0.91, 39.31], [1.02, 2.22, 37.21], [0.11, 1.16, 35.1], [1.49, 0.89, 33.03], [1.04, 2.2, 30.92], [-1.24, 5.1, 41.41], [0.12, 4.84, 39.31], [2.84, 0.65, 37.21], [-1.25, 5.08, 35.1], [0.12, 4.82, 32.99], [2.84, 0.65, 30.9], [4.21, 0.38, 41.41], [5.57, 0.12, 39.31], [5.11, 1.44, 37.21], [4.2, 0.37, 35.09], [5.58, 0.12, 33.0], [5.11, 1.4, 30.78]], "largest_force_eV_per_A": 0.042}, "notes_on_the_results": {"known_limit": "Against measurements of liquid metals on crystals with a gap, this method's works of separation did worse than predicting no change. They are those of ideal, clean faces, and can be many times the measured ones, above all on diamond, SiC and nitrides. Our DFT code often warns that a k-mesh, which is shifted off Γ, lacks the crystal's symmetry. For 107 bulk crystals with that warning, the HSE06 gaps were within 0.1 eV of VASP's. Its effect on the slabs is untested. "}, "run_times": ["structure search with the learned potential PET-MAD and D3 (90 atoms): 107 s on 16 vCPUs (Intel Xeon).", "r²SCAN+rVV10 potentials and edges of a bulk crystal in our DFT code (3 atoms): 9 s on 16 vCPUs (AMD EPYC).", "HSE06 band edges of a bulk crystal in our DFT code (3 atoms): 17 s on 16 vCPUs (AMD EPYC).", "r²SCAN+rVV10 relaxation of a slab in our DFT code, 3 runs (42 to 90 atoms): 43 to 495 s each on 16 vCPUs (AMD EPYC, Intel Xeon).", "r²SCAN+rVV10 single point of a slab in our DFT code, 3 runs (42 to 90 atoms): 57 to 268 s each on 16 vCPUs (AMD EPYC, Intel Xeon)."]}